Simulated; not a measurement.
{"reaction": "SiH(CH3)3 + CH3CH2OH → Si(CH3)3(OCH2CH3) + H2", "what": "Protolysis in the gas: the CH3CH2O of CH3CH2OH takes the place of H on Si, and that leaves with its H.", "about": "One reaction of two uncharged molecules in the gas. The first is a precursor for atomic layer or chemical vapour deposition, a fragment of one or the product of its earlier exchanges, and the other a co-reactant, etchant, by-product or radical that it may meet. Such reactions run where doses overlap, and are only analogues of those on a surface. The reaction was listed by rule, so the same pair may react faster in another way, and its molecules may never have been made. Each is taken as a monomer, though some, such as BH3 and many of Al's, dimerise. Formulas show which atoms are joined, and no multiple bonds.", "method": {"program": "PySCF 2.15.1, in Gaussian basis sets with density fitting. Elements beyond Kr have scalar-relativistic core potentials, and lighter ones no relativity.", "search": "The learned potential OrbMol-v2 searched each molecule's shapes, conformers and spins. It sought the path from random guesses with the bonds half made, and by drawing the free molecules together, and followed each saddle down on both sides. Isomers of one complex are taken to interconvert freely.", "structures": "The lowest few forms of each molecule and the lowest path's saddles were relaxed in ωB97X-D3(BJ), in def2-TZVP with def2-SVP on C and H. So were that path's intermediates, and the reactants' complex and the deepest one where the potential binds them by over 34 kJ/mol, in one whole spin. That functional also gave the harmonic vibrations (by finite differences), the dipoles, the Mayer bond orders and the Hirshfeld charges, whose free atoms are spherical, spin-restricted Hartree–Fock ones.", "energies": "Single points on those structures in def2-TZVPD, with no counterpoise correction. ωB97M-V is the main method, and each molecule has the spin that is lowest in it. Open shells are unrestricted, and so is a singlet saddle, pair's complex or molecule with a partly filled d shell, where ωB97X-D3(BJ) finds that lower. Those states were tested for stability only in that functional, from which the others start. The d⁰ molecules of Cr, Ru and Os were tested too, unless a doubt says otherwise, but are taken as open shells only where all four functionals prefer that by 8 kJ/mol or more, since exact exchange favours it. Other singlet molecules are restricted and untested. r²SCAN has no exact exchange, and usually puts barriers too low. Spin–orbit coupling is left out, but for the levels of free O, OH and halogen atoms, which are from separate first-order PBE0 runs in our DFT code.", "CCSD(T)": "On restricted Hartree–Fock orbitals with a frozen core, in def2-TZVPP, plus MP2's change on going to def2-QZVPP. It isn't extrapolated to a complete basis. Transition metals' outer s and p shells, and the d shells of Ga to Br and In to I, are correlated in these valence bases with no counterpoise correction, which overbinds their saddles and complexes (by up to 26 kJ/mol, or 39%, in a few tests in MP2).", "thermal_terms": "Ideal gases at 1 bar, of rigid rotors with unscaled harmonic vibrations, each in one conformer. The entropy of modes under about 100 cm⁻¹ is damped by Grimme's formula. All the methods share these terms.", "rates": "Transition-state theory from the free reactants over each saddle, with Eckart's tunnelling. That is in series with their meeting, as hard spheres 5 Å across, and with the products' parting, by detailed balance with such a meeting (or for a single product, with its falling apart at kT/h). They're forward rates, in the limit of high pressure, with any complex in a steady state. An error of 10 kJ/mol changes one eightfold at 300 °C. The shared entropies' error can be tenfold too, and isn't in the spread."}, "known_errors": ["Against measurements on small molecules, ωB97M-V missed three of our five marks. Its reaction enthalpies are off by 7 kJ/mol on average (8%) in 27 cases with no transition metal, which passed, and by 20 (24%) in 14 with one, which missed. Its 16 rates of abstraction are off threefold on average, which passed. Its 12 other rates are off twentyfold, and their changes between like cases by 106%, which missed. The worst are its only two of transition metals: Ti(NMe2)4 with NH3 is ten million times too slow, for no known reason, and Fe(CO)4 with H2, which changes spin, 20,000 times too fast. Its 20 activation energies are off by 7 kJ/mol (42%), which missed. In that order CCSD(T), which lacks that Ti case, is off by 6%, 16%, elevenfold, eightfold and 21%. Four more cases have no calculated rate. Nearly all the rates are of silanes and germanes, and none is of Mo, W, Ru, Rh or Ir, nor of an exchange between centres, a silylation, an addition to an oxo or a transfer of O.", "In 47 random cases with a rate, most of them small, a separate search from other random starts gave one over ten times higher in 1 (2%), by 300,000 times, and over ten times lower in 2.", "DFT refines only the potential's lowest saddle for a stage, unless that fails. "], "molecules": {"SiH(CH3)3": {"spin": "singlet", "reacting_bonds": ["Si–H 1.49 Å, order 0.94"], "charges_e": ["Si +0.36"], "dipole_D": 0.64, "symmetry_number": 3}, "CH3CH2OH": {"spin": "singlet", "reacting_bonds": ["H–O 0.96 Å, order 0.98"], "dipole_D": 1.66, "symmetry_number": 1}, "Si(CH3)3(OCH2CH3)": {"spin": "singlet", "reacting_bonds": ["Si–O 1.66 Å, order 1.13"], "charges_e": ["Si +0.43"], "dipole_D": 1.04, "symmetry_number": 1}, "H2": {"spin": "singlet", "reacting_bonds": ["H–H 0.76 Å, order 1.00"], "dipole_D": 0.0, "symmetry_number": 2}}, "reaction_enthalpy_at_298_K_kJ_mol": {"ωB97M-V": -99.3, "PW6B95-D3(BJ)": -96.3, "PBE0-D3(BJ)": -90.4, "r²SCAN-D4": -102.5, "CCSD(T)": -99.1, "range": "12.1 kJ/mol, 12% of their mean size", "signs": "agree"}, "of_which_zero_point_kJ_mol": -19.0, "reaction_entropy_at_298_K_J_mol_K": -40.1, "ωB97M-V_reaction_free_energy_at_1_bar_kJ_mol": {"100 °C": -83.7, "200 °C": -79.2, "300 °C": -74.8, "400 °C": -70.6}, "paths": [{"whole_spin": "singlet", "tries": 160, "path": "The lowest found. A lower one may exist.", "stages": [{"saddle_between": "the reactants' complex and the products' complex, by descents on the potential, whose saddle is like this one", "imaginary_mode_cm-1": "884i", "enthalpy_over_the_free_reactants_at_298_K_kJ_mol": {"ωB97M-V": 136.8, "PW6B95-D3(BJ)": 139.9, "PBE0-D3(BJ)": 132.3, "r²SCAN-D4": 126.2, "CCSD(T)": 143.6, "range": "17.4 kJ/mol, 13% of their mean size", "signs": "agree"}, "of_which_zero_point_kJ_mol": -6.0, "entropy_at_298_K_J_mol_K": -161.9, "parting": ["Si–H 1.80 Å, order 0.57", "H–O 1.08 Å, order 0.59"], "forming": ["Si–O 1.92 Å, order 0.56", "H–H 1.20 Å, order 0.34"], "other_bonds_between_the_two": ["Si–H 1.98 Å, order 0.16"], "charge_on_the_first_reactants_atoms_e": -0.12, "structure_Å": "C 0.00 0.00 0.00; H 0.48 -0.60 0.79; H 0.00 1.05 0.33; H 0.61 -0.10 -0.91; Si -1.74 -0.63 -0.28; H -2.25 0.24 1.22; C -1.48 -2.08 -1.48; H -0.85 -2.87 -1.05; H -0.96 -1.69 -2.38; H -2.42 -2.53 -1.82; C -2.94 0.46 -1.23; H -2.74 0.41 -2.32; H -3.97 0.11 -1.07; H -2.89 1.50 -0.90; C -4.03 -3.29 2.17; H -4.36 -2.49 2.86; H -3.21 -3.85 2.65; H -4.87 -3.97 2.01; C -3.57 -2.70 0.85; H -3.24 -3.50 0.15; H -4.38 -2.14 0.36; O -2.44 -1.84 1.05; H -2.59 -0.87 1.50"}]}], "rates": {"°C": [100, 200, 300, 400], "log10_rate_constant_cm3_per_molecule_and_s": {"ωB97M-V": [-33.9, -29.8, -27.2, -25.3], "PW6B95-D3(BJ)": [-34.3, -30.2, -27.5, -25.5], "PBE0-D3(BJ)": [-33.3, -29.3, -26.8, -24.9], "r²SCAN-D4": [-32.4, -28.7, -26.2, -24.4], "CCSD(T)": [-34.8, -30.6, -27.8, -25.8], "range": [2.4, 1.9, 1.6, 1.4]}, "ωB97M-V_log10_chance_per_collision": [-24.5, -20.5, -17.9, -16.0], "ωB97M-V_limited_at_300_°C_by": "a saddle", "ωB97M-V_tunnelling_factor_at_the_highest_saddle": [1.7, 1.4, 1.2, 1.2]}, "run_times": ["search over shapes, conformers and spins, with the learned potential OrbMol-v2, 4 runs (2 to 21 atoms): 12 to 47 s each on 4 vCPUs (AMD EPYC, Intel Xeon).", "ωB97X-D3(BJ) relaxations and vibrations, and single points in four functionals, in PySCF, 3 runs (2 to 14 atoms): 8 to 213 s each on 4 vCPUs (AMD EPYC, Intel Xeon).", "ωB97X-D3(BJ) relaxations and vibrations, and single points in four functionals, in PySCF (21 atoms): 603 s on 8 vCPUs (AMD EPYC).", "search for a reaction's path, with the learned potential OrbMol-v2, 2 runs (23 atoms): 642 to 1,098 s each on 16 vCPUs (AMD EPYC).", "ωB97X-D3(BJ) saddle search and vibrations, and single points in four functionals, in PySCF (23 atoms): 1,220 s on 8 vCPUs (AMD EPYC).", "CCSD(T) in a triple-zeta basis, and MP2 in that and a quadruple-zeta one, in PySCF, 2 runs (21 to 23 atoms): 3,001 to 5,334 s each on 32 vCPUs (AMD EPYC, Intel Xeon).", "CCSD(T) in a triple-zeta basis, and MP2 in that and a quadruple-zeta one, in PySCF (14 atoms): 525 s on 8 vCPUs (Intel Xeon).", "CCSD(T) in a triple-zeta basis, and MP2 in that and a quadruple-zeta one, in PySCF, 2 runs (2 to 9 atoms): 4 to 73 s each on 4 vCPUs (AMD EPYC, Intel Xeon)."]}